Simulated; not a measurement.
{"formula": "Ga4GeS7", "space_group": "Pc", "property": "Raman spectrum", "method": {"name": "harmonic modes at Γ, from force constants, Born charges and Raman tensors by perturbation theory in r²SCAN, with Placzek's formula for a powder's areas at 532 nm and 300 K, off resonance", "program": "The DFT code, with our own scripts for the modes, their symmetries and their areas", "known_error": "In our tests on 40 insulators, half of 110 measured Raman lines were met within 1.4%, and nine in ten within 7%; the line of largest area was the one that is measured strongest in 8 of 10 crystals (whose spectra we took from memory), and no efficiency was set against a measured one."}, "notes": ["Strongest means of largest area. Widths aren't calculated, and a narrow line may stand taller.", "Only a few kinds of bond are examined in naming a mode's motion, so it may also stretch others.", "Polar modes are given at their transverse frequencies, with only the Raman area that is scattered within about 15 cm⁻¹ of those. Their longitudinal and oblique waves scatter at other frequencies, and are left out of the lines, the total and the shares.", "Stability away from Γ wasn't calculated.", "The remaining notes are on the crystal's structure and ground state.", "The gap in r²SCAN is typically 20 to 30% too narrow, by our tests."], "caution": "Some of these results are doubtful; see the notes after them.", "structure": {"cell": {"a": 7.221, "b": 6.451, "c": 12.467, "beta": 107.14}, "sites": [["Ga", "2a", 0, 0.0748, 0], ["Ga", "2a", 0.2566, 0.4228, 0.5094], ["Ga", "2a", 0.3794, 0.2497, 0.2459], ["Ga", "2a", 0.5153, 0.0823, 0.0035], ["Ge", "2a", 0.8726, 0.3213, 0.223], ["S", "2a", 0.0976, 0.0572, 0.1937], ["S", "2a", 0.2206, 0.2492, 0.9305], ["S", "2a", 0.3569, 0.4192, 0.6951], ["S", "2a", 0.4866, 0.2566, 0.4415], ["S", "2a", 0.6151, 0.0608, 0.1971], ["S", "2a", 0.7324, 0.2665, 0.95], ["S", "2a", 0.9668, 0.2579, 0.4321]], "relaxed_in": "r²SCAN", "starting_structure": "a guess, made by putting other elements into another crystal's structure, and relaxing or resizing it with learned potentials"}, "values": {"lines_allowed_by_symmetry": 69, "strongest_line_cm-1": 268, "strongest_line_percent_of_area": 18, "strongest_line_efficiency_1e-9_per_cm_per_sr": 490, "total_efficiency_1e-9_per_cm_per_sr": 2800, "lines": [{"frequency_cm-1": 44, "symmetry": "A′", "area_percent_of_strongest": null, "kinetic_energy_and_motion": "Ga 50%, S 31%, Ge 19%"}, {"frequency_cm-1": 46, "symmetry": "A″", "area_percent_of_strongest": null, "kinetic_energy_and_motion": "Ga 48%, S 39%"}, {"frequency_cm-1": 61, "symmetry": "A″", "area_percent_of_strongest": 4, "kinetic_energy_and_motion": "S 46%, Ge 30%, Ga 24%"}, {"frequency_cm-1": 68, "symmetry": "A′", "area_percent_of_strongest": 42, "kinetic_energy_and_motion": "S 42%, Ge 35%, Ga 24%"}, {"frequency_cm-1": 70, "symmetry": "A′", "area_percent_of_strongest": 22, "kinetic_energy_and_motion": "S 73%, Ge 19%"}, {"frequency_cm-1": 71, "symmetry": "A″", "area_percent_of_strongest": 3, "kinetic_energy_and_motion": "S 45%, Ga 39%, Ge 17%"}, {"frequency_cm-1": 74, "symmetry": "A″", "area_percent_of_strongest": 6, "kinetic_energy_and_motion": "Ga 53%, S 37%"}, {"frequency_cm-1": 75, "symmetry": "A′", "area_percent_of_strongest": 15, "kinetic_energy_and_motion": "S 42%, Ga 29%, Ge 29%"}, {"frequency_cm-1": 80, "symmetry": "A″", "area_percent_of_strongest": 2, "kinetic_energy_and_motion": "S 40%, Ge 32%, Ga 28%"}, {"frequency_cm-1": 87, "symmetry": "A′", "area_percent_of_strongest": 6, "kinetic_energy_and_motion": "Ga 42%, S 35%, Ge 24%"}, {"frequency_cm-1": 95, "symmetry": "A″", "area_percent_of_strongest": 4, "kinetic_energy_and_motion": "S 51%, Ge 25%, Ga 24%"}, {"frequency_cm-1": 98, "symmetry": "A′", "area_percent_of_strongest": 8, "kinetic_energy_and_motion": "Ga 56%, S 35%"}, {"frequency_cm-1": 102, "symmetry": "A″", "area_percent_of_strongest": 1, "kinetic_energy_and_motion": "Ga 61%, S 33%"}, {"frequency_cm-1": 103, "symmetry": "A″", "area_percent_of_strongest": "<1", "kinetic_energy_and_motion": "Ga 61%, S 26%"}, {"frequency_cm-1": 104, "symmetry": "A′", "area_percent_of_strongest": "<1", "kinetic_energy_and_motion": "Ga 71%, S 27%"}, {"frequency_cm-1": 107, "symmetry": "A′", "area_percent_of_strongest": 2, "kinetic_energy_and_motion": "Ga 63%, S 34%"}, {"frequency_cm-1": 111, "symmetry": "A″", "area_percent_of_strongest": 3, "kinetic_energy_and_motion": "Ga 46%, S 33%, Ge 21%"}, {"frequency_cm-1": 113, "symmetry": "A′", "area_percent_of_strongest": 6, "kinetic_energy_and_motion": "S 39%, Ge 31%, Ga 31%"}, {"frequency_cm-1": 114, "symmetry": "A″", "area_percent_of_strongest": "<1", "kinetic_energy_and_motion": "Ga 48%, S 41%"}, {"frequency_cm-1": 119, "symmetry": "A′", "area_percent_of_strongest": 5, "kinetic_energy_and_motion": "Ga 65%, S 32%"}, {"frequency_cm-1": 124, "symmetry": "A″", "area_percent_of_strongest": 7, "kinetic_energy_and_motion": "Ga 55%, S 33%"}, {"frequency_cm-1": 126, "symmetry": "A′", "area_percent_of_strongest": 7, "kinetic_energy_and_motion": "Ga 63%, S 26%"}, {"frequency_cm-1": 137, "symmetry": "A″", "area_percent_of_strongest": 2, "kinetic_energy_and_motion": "S 50%, Ga 41%"}, {"frequency_cm-1": 141, "symmetry": "A′", "area_percent_of_strongest": 3, "kinetic_energy_and_motion": "Ga 47%, S 44%"}, {"frequency_cm-1": 144, "symmetry": "A″", "area_percent_of_strongest": 1, "kinetic_energy_and_motion": "Ga 62%, S 35%"}, {"frequency_cm-1": 147, "symmetry": "A″", "area_percent_of_strongest": "<1", "kinetic_energy_and_motion": "Ga 49%, S 34%, Ge 17%"}, {"frequency_cm-1": 148, "symmetry": "A′", "area_percent_of_strongest": 4, "kinetic_energy_and_motion": "Ga 48%, S 41%"}, {"frequency_cm-1": 162, "symmetry": "A′", "area_percent_of_strongest": 3, "kinetic_energy_and_motion": "Ga 60%, S 35%"}, {"frequency_cm-1": 163, "symmetry": "A″", "area_percent_of_strongest": 1, "kinetic_energy_and_motion": "Ga 63%, S 33%"}, {"frequency_cm-1": 176, "symmetry": "A″", "area_percent_of_strongest": "<1", "kinetic_energy_and_motion": "Ga 65%, S 34%"}, {"frequency_cm-1": 186, "symmetry": "A′", "area_percent_of_strongest": 32, "kinetic_energy_and_motion": "S 54%, Ga 46%"}, {"frequency_cm-1": 208, "symmetry": "A″", "area_percent_of_strongest": 6, "kinetic_energy_and_motion": "S 74%"}, {"frequency_cm-1": 209, "symmetry": "A′", "area_percent_of_strongest": 5, "kinetic_energy_and_motion": "S 56%, Ga 25%, Ge 19%"}, {"frequency_cm-1": 242, "symmetry": "A′", "area_percent_of_strongest": 5, "kinetic_energy_and_motion": "S 77%, Ge 19%"}, {"frequency_cm-1": 243, "symmetry": "A″", "area_percent_of_strongest": 20, "kinetic_energy_and_motion": "S 78%, Ge 18%"}, {"frequency_cm-1": 257, "symmetry": "A″", "area_percent_of_strongest": "<1", "kinetic_energy_and_motion": "S 70%, Ga 28%"}, {"frequency_cm-1": 268, "symmetry": "A′", "area_percent_of_strongest": 100, "kinetic_energy_and_motion": "S 65%, Ga 35%"}, {"frequency_cm-1": 282, "symmetry": "A″", "area_percent_of_strongest": "<1", "kinetic_energy_and_motion": "S 73%, Ga 26%"}, {"frequency_cm-1": 285, "symmetry": "A′", "area_percent_of_strongest": 44, "kinetic_energy_and_motion": "S 67%, Ga 28%"}, {"frequency_cm-1": 292, "symmetry": "A′", "area_percent_of_strongest": 15, "kinetic_energy_and_motion": "S 71%, Ga 25%; stretches Ga–S"}, {"frequency_cm-1": 295, "symmetry": "A″", "area_percent_of_strongest": 2, "kinetic_energy_and_motion": "S 76%, Ga 18%; stretches Ga–S"}, {"frequency_cm-1": 299, "symmetry": "A′", "area_percent_of_strongest": 10, "kinetic_energy_and_motion": "S 73%, Ga 23%; stretches Ga–S"}, {"frequency_cm-1": 306, "symmetry": "A″", "area_percent_of_strongest": 4, "kinetic_energy_and_motion": "S 73%, Ga 16%"}, {"frequency_cm-1": 308, "symmetry": "A′", "area_percent_of_strongest": 32, "kinetic_energy_and_motion": "S 77%, Ga 20%; stretches Ga–S"}, {"frequency_cm-1": 310, "symmetry": "A″", "area_percent_of_strongest": 3, "kinetic_energy_and_motion": "S 73%, Ga 22%; stretches Ga–S"}, {"frequency_cm-1": 315, "symmetry": "A″", "area_percent_of_strongest": 4, "kinetic_energy_and_motion": "S 80%, Ga 20%; stretches Ga–S"}, {"frequency_cm-1": 315, "symmetry": "A′", "area_percent_of_strongest": 5, "kinetic_energy_and_motion": "S 72%, Ga 24%; stretches Ga–S"}, {"frequency_cm-1": 318, "symmetry": "A′", "area_percent_of_strongest": 7, "kinetic_energy_and_motion": "S 87%; stretches Ga–S"}, {"frequency_cm-1": 320, "symmetry": "A″", "area_percent_of_strongest": 2, "kinetic_energy_and_motion": "S 75%, Ga 24%; stretches Ga–S"}, {"frequency_cm-1": 324, "symmetry": "A′", "area_percent_of_strongest": 2, "kinetic_energy_and_motion": "S 80%, Ga 19%; stretches Ga–S"}, {"frequency_cm-1": 325, "symmetry": "A″", "area_percent_of_strongest": 1, "kinetic_energy_and_motion": "S 79%, Ga 20%; stretches Ga–S"}, {"frequency_cm-1": 329, "symmetry": "A′", "area_percent_of_strongest": 2, "kinetic_energy_and_motion": "S 74%, Ga 25%; stretches Ga–S"}, {"frequency_cm-1": 335, "symmetry": "A″", "area_percent_of_strongest": 3, "kinetic_energy_and_motion": "S 83%, Ga 17%; stretches Ga–S"}, {"frequency_cm-1": 336, "symmetry": "A′", "area_percent_of_strongest": 3, "kinetic_energy_and_motion": "S 83%, Ga 17%; stretches Ga–S"}, {"frequency_cm-1": 339, "symmetry": "A″", "area_percent_of_strongest": "<1", "kinetic_energy_and_motion": "S 84%, Ga 16%; stretches Ga–S"}, {"frequency_cm-1": 342, "symmetry": "A′", "area_percent_of_strongest": "<1", "kinetic_energy_and_motion": "S 92%; stretches Ga–S"}, {"frequency_cm-1": 343, "symmetry": "A′", "area_percent_of_strongest": 2, "kinetic_energy_and_motion": "S 84%, Ga 16%; stretches Ga–S"}, {"frequency_cm-1": 344, "symmetry": "A″", "area_percent_of_strongest": 1, "kinetic_energy_and_motion": "S 80%, Ga 19%; stretches Ga–S"}, {"frequency_cm-1": 349, "symmetry": "A″", "area_percent_of_strongest": 3, "kinetic_energy_and_motion": "S 79%, Ga 19%; stretches Ga–S"}, {"frequency_cm-1": 358, "symmetry": "A′", "area_percent_of_strongest": 17, "kinetic_energy_and_motion": "S 87%; stretches Ga–S"}, {"frequency_cm-1": 358, "symmetry": "A″", "area_percent_of_strongest": 8, "kinetic_energy_and_motion": "S 93%; stretches Ga–S"}, {"frequency_cm-1": 375, "symmetry": "A′", "area_percent_of_strongest": 21, "kinetic_energy_and_motion": "S 62%, Ga 38%; stretches Ga–S"}, {"frequency_cm-1": 376, "symmetry": "A″", "area_percent_of_strongest": 10, "kinetic_energy_and_motion": "S 61%, Ga 38%; stretches Ga–S"}, {"frequency_cm-1": 380, "symmetry": "A′", "area_percent_of_strongest": 24, "kinetic_energy_and_motion": "S 67%, Ga 32%; stretches Ga–S"}, {"frequency_cm-1": 383, "symmetry": "A″", "area_percent_of_strongest": 3, "kinetic_energy_and_motion": "S 67%, Ga 33%; stretches Ga–S"}, {"frequency_cm-1": 394, "symmetry": "A′", "area_percent_of_strongest": 2, "kinetic_energy_and_motion": "S 80%, Ga 20%; stretches Ga–S"}, {"frequency_cm-1": 396, "symmetry": "A″", "area_percent_of_strongest": 4, "kinetic_energy_and_motion": "S 80%, Ga 20%; stretches Ga–S"}, {"frequency_cm-1": 401, "symmetry": "A′", "area_percent_of_strongest": 4, "kinetic_energy_and_motion": "S 79%, Ga 20%; stretches Ga–S"}, {"frequency_cm-1": 411, "symmetry": "A″", "area_percent_of_strongest": 1, "kinetic_energy_and_motion": "S 74%, Ga 26%; stretches Ga–S"}], "optical_modes_by_where_symmetry_allows_them": {"Raman and infrared": "34A′ + 35A″"}, "mean_electronic_permittivity": 5.47}, "ground_state": {"method": "r²SCAN", "program": "dft", "energy_above_hull_meV_per_atom": 7, "magnetic_order": "none"}, "notes_on_the_results": {"notes": ["Its lines under 50 cm⁻¹ aren't counted among the strongest, in the shares or in the efficiencies. They lie close to the laser's own line, and their areas go nearly as the inverse square of an unsure frequency. As calculated, and in percent of the strongest line above 50 cm⁻¹, those areas are 27 at 44 and 8 at 46 cm⁻¹.", "In the vibration at 268 cm⁻¹, with the largest move of an atom taken as 0.1 Å, the first-order changes of length include −0.01 to +0.08 Å for Ga–S (2.21 to 2.34 Å long, and changing most at 2.33) and 0.00 to +0.02 Å for Ge–S (2.45 to 2.53 Å long, and changing most at 2.46).", "For the three strongest lines above 50 cm⁻¹, the sites with at least 15% of the kinetic energy are: S4 (37%), S2 (18%) and Ga3 (16%) in the A′ line at 268 cm⁻¹; S2 (22%) and S7 (17%) in the A′ line at 285 cm⁻¹; Ge (35%) and S3 (17%) in the A′ line at 68 cm⁻¹. An element's sites are numbered in the structure's order.", "With a least direct gap of only 2.76 eV in r²SCAN, the Raman strengths are rough, and in our test a gap of 1.2 eV gave ZnO the wrong strongest line. They grow fast as a gap narrows, so any error in the gap shows in them, and a laser of 2.33 eV that is near the real gap, or above it, gives other strengths, by resonance."]}, "run_times": {"this_property": ["r²SCAN DFPT Γ-point phonons, permittivity and Born charges with their ground state (24 atoms, 36 k-points, further k-points of its own for the field's response): 1.7 min on 16 vCPUs (AMD EPYC).", "r²SCAN DFPT Raman tensors and χ⁽²⁾ with their ground state (24 atoms, 32 k-points, 90-point k-mesh for the density and further k-points of its own for the field's response): 9.7 min on 16 vCPUs (Intel Xeon).", "Together these used 3.0 vCPU-hours."]}}